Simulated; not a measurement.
{"material": "amorphous Al₆₈La₁₅Si₉Y₈ oxide", "family": "silicate, aluminate and oxynitride glasses", "design": {"Al": 68, "Mg": 0, "Sr": 0, "La": 15, "Y": 8, "Sc": 0, "Ta": 0, "Ti": 0, "nitrogen": 0}, "nominal_atomic_percent": {"Al": 26.72, "La": 5.89, "Si": 3.54, "Y": 3.14, "O": 60.71}, "method": "One small cell of this glass, which a learned potential quenched from the melt. r²SCAN in the DFT code relaxed the atoms without spin, in a cell whose volume the potential had set, and HSE06 was run on the result. A gap lies between a cell's highest filled and lowest empty levels at Γ, so tail and defect states count. The formation energy is from the elements' crystals and O₂ and N₂ molecules, with no correction. The quench is many orders of magnitude faster than any real melt's, and the glass has no hydrogen or pores, so a deposited film may be denser or lighter. This composition may crystallise or unmix when it is really melted.", "check_against_measurements": "None of these values has been checked against measurements.", "atoms_in_the_cell": {"Al": 21, "La": 5, "O": 48, "Si": 3, "Y": 2}, "shows_crystalline_order": false, "formation_energy_ev_per_atom": -3.262, "r2scan_gap_ev": 4.448, "hse06_gap_ev": 5.503, "relaxation": {"converged": true, "steps": 5, "energy_change_ev": -0.066, "largest_force_left_ev_per_angstrom": 0.038}, "structure_from_the_learned_potential": {"cubic_cell_side_angstrom": 10.082, "positions_angstrom": {"Al": [[9.117, 0.843, 3.117], [2.239, 1.174, 5.737], [7.158, 8.777, 4.58], [2.163, 0.936, 2.451], [1.302, 8.758, 4.104], [6.731, 0.856, 1.022], [9.343, 9.702, 0.273], [6.711, 8.748, 9.011], [5.023, 4.994, 4.205], [9.678, 4.223, 3.477], [2.591, 4.99, 8.094], [1.898, 8.004, 7.48], [2.298, 4.258, 5.239], [9.909, 3.447, 6.634], [9.338, 6.721, 5.466], [0.178, 5.877, 7.914], [2.137, 0.449, 9.695], [4.62, 9.229, 6.521], [4.109, 2.468, 7.582], [8.609, 6.767, 0.156], [3.341, 6.823, 5.091]], "La": [[9.439, 10.063, 6.832], [1.766, 6.48, 1.135], [5.282, 1.674, 4.513], [6.524, 5.989, 7.005], [9.923, 3.307, 0.404]], "O": [[9.741, 8.025, 0.635], [0.616, 1.833, 6.339], [5.569, 9.419, 5.012], [3.14, 1.934, 9.196], [7.318, 2.142, 10.006], [3.821, 0.736, 6.682], [6.857, 4.382, 8.787], [6.961, 7.748, 3.127], [7.888, 7.712, 5.778], [2.288, 4.39, 9.981], [2.847, 9.918, 1.186], [3.326, 8.04, 6.44], [5.958, 9.506, 0.3], [0.97, 4.223, 7.771], [2.866, 7.945, 3.679], [3.041, 2.879, 6.059], [0.447, 0.899, 10.07], [8.354, 0.31, 1.595], [2.93, 1.169, 4.009], [9.644, 5.599, 9.515], [0.436, 4.84, 2.073], [8.422, 5.507, 3.98], [4.59, 3.461, 0.938], [0.682, 0.061, 3.01], [1.783, 9.436, 8.423], [7.83, 5.851, 1.409], [8.547, 2.648, 7.648], [7.14, 7.055, 9.299], [2.5, 5.665, 6.273], [5.753, 8.528, 7.611], [4.151, 4.234, 8.107], [5.09, 6.467, 5.175], [0.227, 7.414, 4.205], [1.372, 9.622, 5.635], [8.302, 9.563, 8.902], [5.702, 0.833, 2.445], [8.249, 0.126, 4.502], [1.931, 6.584, 8.624], [2.121, 2.407, 1.481], [4.169, 6.887, 0.972], [0.553, 4.043, 4.951], [3.27, 5.011, 3.957], [5.81, 3.776, 5.127], [5.866, 2.091, 7.701], [5.957, 5.315, 2.781], [9.204, 2.602, 2.916], [0.231, 7.457, 6.979], [9.036, 5.304, 6.633]], "Si": [[7.105, 2.791, 8.49], [3.154, 3.082, 0.381], [7.35, 6.171, 2.916]], "Y": [[4.629, 8.768, 2.001], [5.617, 5.278, 0.462]]}}, "structure_relaxed_by_dft": {"cubic_cell_side_angstrom": 10.082, "positions_angstrom": {"Al": [[9.113, 0.824, 3.108], [2.23, 1.183, 5.734], [7.158, 8.768, 4.579], [2.15, 0.933, 2.454], [1.293, 8.763, 4.115], [6.725, 0.853, 1.024], [9.342, 9.703, 0.264], [6.702, 8.751, 9.004], [5.02, 5.007, 4.21], [9.688, 4.213, 3.472], [2.588, 4.978, 8.089], [1.907, 7.992, 7.492], [2.302, 4.263, 5.222], [9.898, 3.443, 6.649], [9.34, 6.723, 5.467], [0.183, 5.878, 7.914], [2.143, 0.437, 9.708], [4.619, 9.228, 6.505], [4.114, 2.479, 7.58], [8.608, 6.779, 0.147], [3.326, 6.832, 5.085]], "La": [[9.43, 10.054, 6.825], [1.788, 6.513, 1.142], [5.259, 1.707, 4.53], [6.506, 5.95, 6.99], [9.953, 3.315, 0.388]], "O": [[9.752, 8.029, 0.635], [0.608, 1.835, 6.351], [5.574, 9.419, 5.004], [3.138, 1.935, 9.212], [7.32, 2.129, 9.995], [3.823, 0.74, 6.674], [6.848, 4.378, 8.791], [6.976, 7.738, 3.128], [7.885, 7.705, 5.78], [2.296, 4.387, 9.988], [2.842, 9.909, 1.203], [3.311, 8.05, 6.424], [5.943, 9.508, 0.299], [0.961, 4.214, 7.783], [2.848, 7.947, 3.657], [3.042, 2.884, 6.045], [0.453, 0.902, 10.074], [8.348, 0.298, 1.589], [2.913, 1.179, 4.003], [9.637, 5.598, 9.512], [0.439, 4.83, 2.066], [8.435, 5.501, 3.969], [4.595, 3.45, 0.939], [0.679, 0.051, 3.004], [1.81, 9.409, 8.452], [7.838, 5.855, 1.404], [8.528, 2.648, 7.636], [7.129, 7.058, 9.296], [2.484, 5.669, 6.261], [5.742, 8.528, 7.606], [4.162, 4.251, 8.084], [5.074, 6.483, 5.164], [0.24, 7.41, 4.219], [1.369, 9.642, 5.633], [8.297, 9.558, 8.9], [5.707, 0.832, 2.451], [8.252, 0.118, 4.497], [1.941, 6.57, 8.629], [2.119, 2.409, 1.491], [4.183, 6.899, 0.991], [0.554, 4.028, 4.952], [3.275, 5.007, 3.944], [5.825, 3.815, 5.147], [5.868, 2.101, 7.691], [5.967, 5.313, 2.785], [9.207, 2.591, 2.913], [0.231, 7.46, 6.995], [9.037, 5.3, 6.632]], "Si": [[7.099, 2.794, 8.493], [3.154, 3.08, 0.4], [7.362, 6.164, 2.913]], "Y": [[4.654, 8.785, 2.032], [5.632, 5.283, 0.481]]}}, "run_times": ["a learned potential's quench at 7 K/ps in LAMMPS, 4 melts to a run, 4 runs (397 to 402 atoms): 4,722 to 5,961 s each on 4 vCPUs (AMD EPYC).", "a learned potential's quench of 6 small cells in LAMMPS (79 atoms): 368 s on 4 vCPUs (AMD EPYC).", "r²SCAN relaxation, 6 runs (79 to 81 atoms): 29 to 108 s each on 16 vCPUs (AMD EPYC, Intel Xeon).", "r²SCAN single point, 6 runs (79 to 81 atoms): 6 to 14 s each on 16 vCPUs (AMD EPYC, Intel Xeon).", "HSE06 single point, 6 runs (79 to 81 atoms): 22 to 42 s each on 16 vCPUs (AMD EPYC, Intel Xeon)."]}